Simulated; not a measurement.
{"formula": "MoPt6Zn", "space_group": "P4/mmm", "property": "plasma frequency and Fermi velocity", "method": {"name": "r²SCAN", "program": "The DFT code and BoltzTraP2 26.3.1", "known_error": "In our tests on 28 metals, its plasma frequencies missed the measured ones by 13% in the median and were mostly too high, most of all in the magnets Fe and FeSn, at 1.7 and 2.6 times the measured."}, "notes": ["BoltzTraP2 interpolated the bands from 1080 irreducible k-points. The sums over the Fermi surface are at 300 K, without spin–orbit coupling. The plasma frequency is Drude's, unscreened. All electrons are taken to have one mean free path λ, which isn't calculated. Correlations that make electrons heavier are left out."], "caution": "The crystal's structure or ground state is in some doubt; see the notes after the results.", "structure": {"cell": {"a": 5.549, "c": 3.9}, "sites": [["Mo", "1a", 0, 0, 0], ["Pt", "2f", 0, 0.5, 0], ["Pt", "4k", 0.2456, 0.2456, 0.5], ["Zn", "1c", 0.5, 0.5, 0]], "relaxed_in": "r²SCAN", "starting_structure": "a guess, made by putting other elements into another crystal's structure, and relaxing or resizing it with learned potentials"}, "values": {"plasma_frequency_eV": 3.12, "rms_fermi_velocity_1e5_m_per_s": 3.29, "resistivity_times_mean_free_path_1e-16_ohm_m2": 19.2, "lowest_plasma_frequency_eV": 2.66, "highest_plasma_frequency_eV": 3.32, "resistivity_times_mean_free_path_along_best_axis_1e-16_ohm_m2": 16.9, "resistivity_times_mean_free_path_along_worst_axis_1e-16_ohm_m2": 26.1}, "ground_state": {"method": "r²SCAN", "program": "dft", "energy_above_hull_meV_per_atom": 0, "magnetic_order": "none"}, "notes_on_the_results": {"notes": ["The plasma frequency is 3.32 eV in the ab plane and 2.66 along c, with a root mean square of 3.12. On their own k-mesh, these sums have 0.52 states per eV and atom at the Fermi level.", "The resistivity times λ is 16.9 × 10⁻¹⁶ Ω m² in the ab plane and 26.1 along c, with a harmonic mean of 19.2.", "The remaining notes are on the crystal's structure and ground state.", "Learned potentials relaxed some other structures of this formula and put them higher, and DFT didn't calculate them, so one may still be lower."]}, "run_times": {"this_property": ["r²SCAN single point with band energies, 2 runs (8 atoms, 350 k-points): 11 s (bands at 70 k-points) and 12 s (bands at 180 k-points) on 4 vCPUs (AMD EPYC).", "r²SCAN single point with band energies, 5 runs (8 atoms, 350 k-points): from 10 s (bands at 420 k-points) to 20 s (bands at 1,080 k-points) on 16 vCPUs (AMD EPYC), summing to 70 s.", "BoltzTraP2, band interpolation and Boltzmann transport, 4 runs (8 atoms, 9 bands): from 5 s (70 irreducible k-points) to 13 s (1,080 irreducible k-points) on 4 vCPUs (AMD EPYC), summing to 31 s.", "Together these used 22 vCPU-minutes."]}}